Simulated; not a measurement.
{"film": "amorphous In–Ga–Zn oxide (In:Ga:Zn = 3:2:1)", "defect": "an oxygen vacancy", "series": "Oxygen vacancies in amorphous In–Ga–Zn oxide (In:Ga:Zn = 3:2:1), from site to site", "method": "Plane-wave PAW DFT in our DFT code, at the one k-point (¼, ¼, ¼) and at the film's own fixed lattice. r²SCAN found the structures, with the middle of a smooth cutoff at 330 eV in the searches and then at 540 eV. HSE06, DD-PBE0 and HISS are single points at those structures, at 510 eV. DD-PBE0 has 1/ε∞ = 0.267 of exact exchange, by the film's calculated ε∞, and HISS is a double range-separated hybrid. An even number of electrons was relaxed without spin, and then tested for a lower magnetic state in r²SCAN, but in the hybrids only at saddles with a narrow gap. \"HSE06, relaxed\" is no single point, but has each structure converged again in HSE06. At each charge DFT relaxed starting structures about the site, and for a full shell that stayed there a learned potential proposed more. The lowest form at the site was taken, which needn't be the lowest in the cell. Where hops were searched, it then settled, step by step, into any lower minimum that it reaches with its electrons kept, either over less than 0.2 eV or, if that minimum is no hop away, by a way no higher than its lowest hop. Values are for the settled form unless they say otherwise. A vacancy lies at that O site of the perfect film which is left over when all O are matched to those by the least movement, so it can move while trapped electrons stay on some of the same metals. An ionised one often settles at another site, and its main level then includes that move. Annealing, which wasn't done, would let an ionised one find lower sites and the glass close up further about it, and so raise its levels. A hop moves an O or H by over 1.5 Å to another site, or changes what an H is bonded to. It keeps any trapped electrons at every minimum and saddle on its way, and in r²SCAN has a barrier back of at least 0.15 eV. Its barrier is r²SCAN's highest saddle over the start, with no zero-point energy or correction for images. Where it has several, those within 0.1 eV of that one were tested too, and some lower ones, as where its prefactor is large. Its rate adds the waiting time over any of them that lengthens the wait by a quarter or more in some method. An untested one may still be the slowest. A rate is along that one way, and counts no time in any minimum but the start. A hop's end may fall further. A single hop may be undone, so these aren't the activation energies of diffusion. Climbing-image nudged elastic bands (NEBs) ran towards the likeliest neighbouring minima. A saddle was sought at each hump, and any that converged was relaxed down both sides, until saddles, or NEBs with no hump, joined the two ends, or a few rounds had run. The lowest hops found are given, with each sort of end in turn. Rates are from harmonic transition-state theory with quantum modes and no thermal expansion, times Skodje and Truhlar's tunnelling factor for a parabolic barrier. A prefactor is one saddle's rate divided by exp(−barrier/kT), so it includes the zero-point energy, which the barrier leaves out. Every method's rate has r²SCAN's prefactor, in which any other mode within 15 cm⁻¹ of zero counts as 15. The modes are the whole cell's, at the lower cutoff. Structures and charges are r²SCAN's. In, Ga and Zn count as bonded to O within 2.65, 2.35 and 2.5 Å, and to H within 2.45, 2.2 and 2.25. A bond to O is broken or made if it passes that by 0.15 Å on both sides. Coordinates are in Å from the O, the vacant site, the H or the middle of two H.", "film's_making": "The film is modelled by 8 cubic, periodic and stoichiometric cells of 174 atoms, with no surface and no hydrogen of their own. A learned potential cooled each from a melt, at 10 K/ps from 1,900 to 700 K, at no pressure. r²SCAN relaxed the cells to zero pressure, though a cube keeps a shear stress of about 1 GPa, and aged them: it put a vacancy (neutral, and +2) or a proton at each O, or a hydride beside each metal atom, relaxed, undid that and relaxed again, and kept any form that was over 0.04 eV lower with no O–O or metal–metal bond. A wider search can still find lower ones. A sputtered or ALD film isn't made so, and its structure may differ.", "known_errors": "At 34 sites r²SCAN's search was repeated with twice the effort and another seed. Of their 50 lowest barriers, 37 stayed within 0.05 eV. The rest moved by a median of 24%, and three several-fold, mostly as the defect began in another form. At the full cutoff and with opposite finite differences, 12 hops' r²SCAN prefactors moved by 0.08 of a decade (root mean square; 20%), but the harmonic approximation itself wasn't tested. Converged again in cells eight times as large, in r²SCAN at the lower cutoff, 61 barriers moved by 0.10 eV (root mean square; 12% of their mean), and most where the defect rearranges the film widely. Nine more had saddles whose filled level lay over r²SCAN's conduction edge or within 0.3 eV of it, and at least four of those ionised. Even with their electrons kept at the defect, the nine fell by 25% on average (17% in HSE06 at those structures), and two by over 75%. At the same structures, 31 r²SCAN barriers differed in VASP by 0.05 eV (root mean square; 6%). Against the RPA at the same structures, 36 barriers of defects with H were on average 12% lower in r²SCAN, and 7 to 8% in HSE06 and DD-PBE0, while HISS's scattered by 12%. For 24 of bare vacancies, the root mean square difference was 5% in HSE06 and DD-PBE0, 10% in r²SCAN and 14% in HISS. ", "lab_check": "We found no measured barrier or rate that is known to be this defect's, so these values are unchecked. Models of films' anneals and transistors' drift that were built on like calculations have missed their tests against measurements.", "cell": {"atoms": "In36 Ga24 Zn12 O102", "side_Å": 13.08, "film's_density_g/cm³": 6.15}, "site": "cell 8, site 85 (In4), an O that was chosen at random, apart from its cell's others", "charges": [{"charge": "+2", "start": {"vacant_O_site_in_the_perfect_film,_which_isn't_the_chosen_one": {"its_metals_(and_how_many_O_each_has)": "In at 2.10 Å (6 O), In at 2.18 Å (6 O), In at 2.19 Å (5 O), In at 2.64 Å (6 O)", "Bader_charge_e": -1.28, "electron's_potential_energy_over_the_mean_at_O_eV": 0.51}}, "search": "19 relaxations at neighbouring places, 65 NEBs and 72 saddles", "hops": [{"hop": "the vacancy moves", "saddles_on_the_way": 4, "at_the_highest": "a rearrangement on the way", "film's_change": {"furthest_move": "O by 2.57 Å", "move_over_0.5_Å": "2 O, 1 Ga and 1 In", "bonds_broken": "3 In–O, 1 Ga–O and 1 Zn–O", "bonds_made": "4 In–O and 1 Ga–O"}, "saddle": {"its_unstable_mode_moves_most": "O", "moving_O's_metals": "In at 2.13 Å (5 O), In at 2.24 Å (5 O), In at 2.28 Å (5 O)", "atoms_within_3.5_Å_of_the_moving_O_xyz": "O 0.00 0.00 0.00; In -1.93 0.44 -0.77; In -0.02 -1.86 1.24; In 2.00 0.88 0.65; O 1.62 -0.69 2.01; In 1.18 0.10 -2.42; In -1.06 1.62 1.89; O -1.58 2.49 -0.05; O -2.14 -1.45 -1.55; O 2.81 0.33 -1.16; O 0.89 2.32 1.78; O -2.93 0.42 1.19; O 0.34 -3.19 -0.37; O -2.02 -2.63 1.08", "imaginary_wavenumber_cm⁻¹": 96}, "end": {"metals_about_the_emptied_site": "In3Ga"}, "end_over_the_start_eV": {"r²SCAN": -0.88, "HSE06": -0.92, "DD-PBE0": -0.94, "HISS": -1.04, "HSE06, relaxed": -0.9}, "barrier_eV": {"r²SCAN": 0.25, "HSE06": 0.32, "DD-PBE0": 0.33, "HISS": 0.38, "HSE06, relaxed": 0.33}, "barrier's_range_across_methods": {"eV": 0.13, "percent_of_their_mean": 42}, "zero-point_change_eV": -0.04, "other_saddles_that_slow_it": [{"over_r²SCAN's_highest_eV": {"r²SCAN": 0.0, "HSE06": -0.01, "DD-PBE0": 0.0, "HISS": 0.04}, "imaginary_wavenumber_cm⁻¹": 111, "zero-point_change_eV": -0.05, "prefactor_THz": {"100 °C": 37.0, "250 °C": 32.0, "400 °C": 30.0}}, {"over_r²SCAN's_highest_eV": {"r²SCAN": -0.06, "HSE06": -0.12, "DD-PBE0": -0.12, "HISS": -0.16}, "imaginary_wavenumber_cm⁻¹": 78, "zero-point_change_eV": -0.01, "prefactor_THz": {"100 °C": 5.5, "250 °C": 5.5, "400 °C": 5.5}}, {"over_r²SCAN's_highest_eV": {"r²SCAN": -0.08, "HSE06": -0.1, "DD-PBE0": -0.1, "HISS": -0.11}, "imaginary_wavenumber_cm⁻¹": 53, "zero-point_change_eV": -0.03, "prefactor_THz": {"100 °C": 25.0, "250 °C": 24.0, "400 °C": 23.0}}], "rates": {"100 °C": {"prefactor_THz": 56.0, "log10_of_the_rate_per_second": {"r²SCAN": 9.8, "HSE06": 9.0, "DD-PBE0": 8.9, "HISS": 7.8, "HSE06, relaxed": 8.9}, "range_in_decades": 1.9}, "250 °C": {"prefactor_THz": 52.0, "log10_of_the_rate_per_second": {"r²SCAN": 10.6, "HSE06": 10.1, "DD-PBE0": 10.0, "HISS": 9.3, "HSE06, relaxed": 10.0}, "range_in_decades": 1.3}, "400 °C": {"prefactor_THz": 50.0, "log10_of_the_rate_per_second": {"r²SCAN": 11.0, "HSE06": 10.7, "DD-PBE0": 10.6, "HISS": 10.1, "HSE06, relaxed": 10.6}, "range_in_decades": 0.9}}, "notes": ["Its rates count the other saddles given too, while the barrier and the prefactor beside them are those of r²SCAN's highest alone. A height over it is from single points at both saddles, as the search left them, with spin tested only at a narrow gap. Relaxed HSE06 takes HSE06's."]}, {"hop": "the vacancy moves", "saddles_on_the_way": 4, "film's_change": {"furthest_move": "O by 2.50 Å", "move_over_0.5_Å": "6 O", "bonds_broken": "4 In–O and 1 Zn–O", "bonds_made": "7 In–O"}, "saddle": {"its_unstable_mode_moves_most": "O", "moving_O's_metals": "In at 2.05 Å (5 O), In at 2.05 Å (6 O), In at 2.25 Å (6 O)", "atoms_within_3.5_Å_of_the_moving_O_xyz": "O 0.00 0.00 0.00; In 2.03 -0.26 0.17; In -1.71 0.18 1.12; In -0.08 1.64 -1.54; O -0.13 -0.10 -2.69; O -1.98 2.00 -0.26; In 0.00 -2.11 -1.93; O 2.17 1.46 -1.37; O 1.79 -0.54 2.30; O 2.15 -1.80 -1.28; O -3.04 -0.58 -0.28; Zn -0.66 -3.07 0.87; O -1.78 -1.93 2.01", "imaginary_wavenumber_cm⁻¹": 69}, "end": {"metals_about_the_emptied_site": "In3Zn"}, "end_over_the_start_eV": {"r²SCAN": 0.13, "HSE06": 0.11, "DD-PBE0": 0.11, "HISS": 0.06, "HSE06, relaxed": 0.13}, "barrier_eV": {"r²SCAN": 0.78, "HSE06": 0.92, "DD-PBE0": 0.94, "HISS": 1.09, "HSE06, relaxed": 0.94}, "barrier's_range_across_methods": {"eV": 0.3, "percent_of_their_mean": 33}, "zero-point_change_eV": -0.05, "rates": {"100 °C": {"prefactor_THz": 110.0, "log10_of_the_rate_per_second": {"r²SCAN": 3.5, "HSE06": 1.7, "DD-PBE0": 1.4, "HISS": -0.6, "HSE06, relaxed": 1.3}, "range_in_decades": 4.1}, "250 °C": {"prefactor_THz": 95.0, "log10_of_the_rate_per_second": {"r²SCAN": 6.4, "HSE06": 5.2, "DD-PBE0": 4.9, "HISS": 3.5, "HSE06, relaxed": 4.9}, "range_in_decades": 2.9}, "400 °C": {"prefactor_THz": 91.0, "log10_of_the_rate_per_second": {"r²SCAN": 8.1, "HSE06": 7.1, "DD-PBE0": 6.9, "HISS": 5.8, "HSE06, relaxed": 6.9}, "range_in_decades": 2.3}}}, {"hop": "the vacancy moves", "saddles_on_the_way": 2, "film's_change": {"furthest_move": "O by 2.94 Å", "move_over_0.5_Å": "4 O and 1 In", "bonds_broken": "3 In–O and 1 Zn–O", "bonds_made": "6 In–O"}, "saddle": {"its_unstable_mode_moves_most": "O", "moving_O's_metals": "In at 2.11 Å (6 O), In at 2.18 Å (6 O)", "atoms_within_3.5_Å_of_the_moving_O_xyz": "O 0.00 0.00 0.00; In 0.92 1.11 -1.55; In -0.28 -0.61 2.08; In -2.32 1.49 0.21; O -2.82 -0.33 -0.50; In 0.58 -2.26 -1.72; O -1.74 0.96 2.20; O 2.59 1.53 -0.30; O 1.29 -0.68 -2.74; O 1.29 0.75 2.81; O -2.10 -1.68 1.87; In 1.97 2.23 1.47; O -0.75 1.67 -2.87; O -1.40 -2.72 -1.70", "imaginary_wavenumber_cm⁻¹": 154}, "end": {"metals_about_the_emptied_site": "In4"}, "end_over_the_start_eV": {"r²SCAN": 0.17, "HSE06": 0.29, "DD-PBE0": 0.3, "HISS": 0.43, "HSE06, relaxed": 0.31}, "barrier_eV": {"r²SCAN": 0.83, "HSE06": 1.0, "DD-PBE0": 1.03, "HISS": 1.23, "HSE06, relaxed": 1.02}, "barrier's_range_across_methods": {"eV": 0.41, "percent_of_their_mean": 40}, "zero-point_change_eV": -0.09, "rates": {"100 °C": {"prefactor_THz": 840.0, "log10_of_the_rate_per_second": {"r²SCAN": 3.8, "HSE06": 1.4, "DD-PBE0": 1.0, "HISS": -1.7, "HSE06, relaxed": 1.1}, "range_in_decades": 5.5}, "250 °C": {"prefactor_THz": 640.0, "log10_of_the_rate_per_second": {"r²SCAN": 6.8, "HSE06": 5.1, "DD-PBE0": 4.9, "HISS": 2.9, "HSE06, relaxed": 5.0}, "range_in_decades": 3.9}, "400 °C": {"prefactor_THz": 570.0, "log10_of_the_rate_per_second": {"r²SCAN": 8.6, "HSE06": 7.2, "DD-PBE0": 7.0, "HISS": 5.5, "HSE06, relaxed": 7.1}, "range_in_decades": 3.0}}}], "notes": ["It also shifts to and from a neighbouring place, over less than 0.2 eV and with too low a barrier back to count as a hop."]}, {"charge": "0", "start": {"vacant_O_site_in_the_perfect_film": {"its_metals_(and_how_many_O_each_has)": "In at 2.08 Å (5 O), In at 2.12 Å (6 O), In at 2.15 Å (6 O), In at 2.18 Å (6 O)", "Bader_charge_e": -1.29, "electron's_potential_energy_over_the_mean_at_O_eV": -0.03}, "trapped_electrons": {"of_the_highest_filled_level": "In with 3 O has 22% (and gains 0.79 e), In with 5 O has 6% (and gains 0.17 e)", "closest_of_those_metals": "In–In at 3.13 Å, against 3.68 in the perfect film"}}, "search": "14 relaxations at neighbouring places, 13 NEBs and 15 saddles", "ionising": "It can give electrons to the conduction band. In r²SCAN the lowest such way found has its top 0.21 eV over the start. That is only an upper bound, and has no rate, since the band lies well over its true edge at this k-point.", "hops": "None with a converged saddle and its electrons trapped all the way was found within about 3.5 eV, which doesn't show that there is none."}], "note_on_the_runs": "A run of rough relaxations has up to four, with the time of all and the steps of the longest.", "run_times": ["rough r²SCAN relaxations of a search, in our DFT code, 11 runs (173 atoms): 119 to 2,338 s each on 4 vCPUs (AMD EPYC, Intel Xeon).", "rough r²SCAN bands, with their saddles and descents, in our DFT code, 78 runs (173 atoms): 134 to 7,188 s each on 4 vCPUs (AMD EPYC, Intel Xeon).", "r²SCAN saddle search and single point, in our DFT code, 4 runs (173 atoms): 502 to 1,227 s each on 8 vCPUs (Intel Xeon).", "single points in HSE06, DD-PBE0, HISS, with the search for lower states, in our DFT code, 6 runs (173 atoms): 45 to 58 s each on one H100.", "HSE06 saddle search and single point, in our DFT code, 3 runs (173 atoms): 34 to 38 s each on one H100.", "r²SCAN relaxation and single point, in our DFT code, 3 runs (173 atoms): 377 to 645 s each on 8 vCPUs (Intel Xeon).", "HSE06 relaxation and single point, in our DFT code, 3 runs (173 atoms): 22 to 28 s each on one H100.", "the whole cell's rough r²SCAN force constants, by finite differences, in our DFT code, 8 runs (173 atoms): 194 to 221 s each on one H100.", "single points in r²SCAN, HSE06, DD-PBE0, HISS, with the search for lower states, in our DFT code, 6 runs (173 atoms): 42 to 59 s each on one H100."]}